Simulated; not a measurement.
{"formula": "Sc3PtC", "space_group": "Imma", "property": "Bader charges", "method": {"name": "r²SCAN, with Bader's analysis of the density", "program": "our DFT code", "known_error": "In our tests on over 100 crystals, our DFT code's and VASP's mean charges of an element differed by 0.01 e in the median, and by about 0.3 e at most, in perchlorates, where our DFT code's match a calculation with all the electrons."}, "notes": ["A Bader charge is not an oxidation state: in a salt it's usually smaller, and in an alloy it also counts how the atoms share the space.", "Our own script averages the atoms' charges, and gives any maximum of the density on a bond between two like atoms of a non-metal or metalloid to those atoms.", "Electrons between the atoms, as in an electride, count as an atom's unless the density has a maximum there.", "The values leave out spin–orbit coupling."], "structure": {"cell": {"a": 6.318, "b": 8.79, "c": 6.269}, "sites": [["Sc", "4e", 0, 0.25, 0.0879], ["Sc", "8g", 0.25, 0.5471, 0.25], ["Pt", "4e", 0, 0.25, 0.5112], ["C", "4a", 0, 0, 0]], "relaxed_in": "r²SCAN", "starting_structure": "a guess, made by putting other elements into another crystal's structure, and relaxing or resizing it with learned potentials"}, "values": {"mean_charges_e": {"Sc": 1.63, "Pt": -2.59, "C": -2.29}, "mean_basin_volumes_Å3": {"Sc": 11.0, "Pt": 36.4, "C": 17.5}}, "ground_state": {"method": "r²SCAN", "program": "our DFT code", "energy_above_hull_meV_per_atom": 7, "magnetic_order": "none"}, "run_times": {"this_property": ["Our DFT code, r²SCAN single point with Bader charges (10 atoms, 8×8×8 k-mesh): 37 s on 4 vCPUs (AMD EPYC)."]}}